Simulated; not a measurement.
{"formula": "Sc3Ru5Si2", "space_group": "P4/mbm", "property": "orbital make-up of the electronic states", "method": {"name": "r²SCAN, with Löwdin's projections of the states", "program": "our DFT code", "known_error": "In our tests on 61 crystals, our DFT code and VASP agreed within 0.05 eV on a centre and 1 point on a share nine times in ten, but another choice of orbitals often changes a share by 10 to 60% of itself, and typically moves a centre by 0.1 eV, or by 0.3 for an early metal's d and 0.7 for a metal's p."}, "notes": ["Our DFT code projects the states on free atoms' orbitals, made orthogonal by Löwdin's method, and our own script averages over energy, so counts and shares are approximate.", "A shell's centre is the mean energy of the middle 80% of its filled states, over all its element's atoms, and its marks are the means around their 10% and 90% points. Its count includes its share of the bonds, so a formally empty shell has one too.", "Energies are from the Fermi level, and states are counted down to −12 eV, or −17 for Sc 3d and Si 3p. A shell may have gaps between its marks, so its centre is a mean and needn't be a level. Weight in a distant band can pull a mark far out, and the centre too.", "Densities of states are of both spins, and are converged to about 5%, except beside narrow peaks and in dips. Those at the Fermi level are averaged over about 0.1 eV, so beside a steep edge they take in its tail.", "The rest of the states lies in shells that aren't named, such as most elements' outer s, or in no orbital, as between the atoms. Most metals' empty p shells aren't projected on, so their neighbours' counts and shares take in part of that weight.", "The d shell of Sc is wide enough to take in part of the neighbours' states, so its weight in the filled states and at the Fermi level can be too high."], "structure": {"cell": {"a": 9.77, "c": 3.231}, "sites": [["Sc", "2a", 0, 0, 0], ["Sc", "4g", 0.1716, 0.6716, 0], ["Ru", "2c", 0, 0.5, 0.5], ["Ru", "8j", 0.0716, 0.2097, 0.5], ["Si", "4g", 0.3714, 0.8714, 0]], "relaxed_in": "r²SCAN", "starting_structure": "a guess, made by putting other elements into another crystal's structure, and relaxing or resizing it with learned potentials"}, "values": {"filled_shells": {"Sc 3d": {"electrons_per_atom": 1.8, "centre_eV": -1.82, "lower_mark_eV": -4.2, "upper_mark_eV": -0.4}, "Ru 4d": {"electrons_per_atom": 7.6, "centre_eV": -2.16, "lower_mark_eV": -4.5, "upper_mark_eV": -0.6}, "Si 3p": {"electrons_per_atom": 2.6, "centre_eV": -4.17, "lower_mark_eV": -5.7, "upper_mark_eV": -1.3}}, "states_at_the_fermi_level_per_eV_per_atom": 0.72, "mean_states_per_eV_per_atom_in_ranges_from_the_fermi_level": {"−1.5 to 0 eV": 1.17, "−0.3 to 0 eV": 0.77, "0 to 0.3 eV": 0.6, "0 to 1.5 eV": 0.32}, "shares_at_the_fermi_level_percent": {"Ru 4d": 59, "Sc 3d": 18, "Si 3p": 7, "the rest": 16}, "states_at_the_fermi_level_per_eV_per_atom_of_its_element": {"Sc 3d": 0.44, "Ru 4d": 0.84, "Si 3p": 0.25}}, "ground_state": {"method": "r²SCAN", "program": "our DFT code", "energy_above_hull_meV_per_atom": 17, "magnetic_order": "none"}, "notes_on_the_results": {"notes": ["Within 1.5 eV of the Fermi level the density of states, per eV and atom and averaged over about 0.1 eV, is highest (1.46) at −1.25 eV. Within 1.5 eV of the Fermi level it is lowest (0.11) at +0.85 eV."]}, "run_times": {"this_property": ["Our DFT code, r²SCAN single point with density of states (20 atoms, 176 k-points, 980-point k-mesh for the density of states): 32 s on 16 vCPUs (AMD EPYC)."]}}